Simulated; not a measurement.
{"formula": "Cs2RbGdF6", "space_group": "P2_1/c", "property": "Bader charges", "method": {"name": "r²SCAN, with Bader's analysis of the density", "program": "our DFT code", "known_error": "In our tests on over 100 crystals, our DFT code's and VASP's mean charges of an element differed by 0.01 e in the median, and by about 0.3 e at most, in perchlorates, where our DFT code's match a calculation with all the electrons."}, "notes": ["A Bader charge is not an oxidation state: in a salt it's usually smaller, and in an alloy it also counts how the atoms share the space.", "Our own script averages the atoms' charges, and gives any maximum of the density on a bond between two like atoms of a non-metal or metalloid to those atoms.", "The remaining notes are on the crystal's structure and ground state.", "The gap of a halide in r²SCAN is typically 25 to 35% too narrow, by our tests.", "r²SCAN can choose the wrong magnetic order, or give one to a crystal that really has none."], "caution": "The crystal's structure or ground state is in some doubt; see the notes after the results.", "values": {"mean_charges_e": {"Cs": 0.92, "Rb": 0.9, "Gd": 2.3, "F": -0.84}, "mean_basin_volumes_Å3": {"Cs": 37.8, "Rb": 25.7, "Gd": 14.6, "F": 18.6}}, "structure": {"cell": {"a": 6.833, "b": 6.906, "c": 11.824, "beta": 125.2}, "sites": [["Cs", "4e", 0.2583, 0.0336, 0.7495], ["Rb", "2a", 0, 0, 0], ["Gd", "2d", 0.5, 0, 0.5], ["F", "4e", 0.2009, 0.0282, 0.2777], ["F", "4e", 0.2791, 0.6895, 0.0365], ["F", "4e", 0.3605, 0.2433, 0.0461]], "relaxed_in": "r²SCAN", "starting_structure": "a guess, made by putting other elements into another crystal's structure, and relaxing or resizing it with learned potentials"}, "ground_state": {"method": "r²SCAN", "program": "our DFT code", "energy_above_hull_meV_per_atom": 0, "magnetic_order": "ferromagnetic", "kind_of_order_is_decided_in_this_method": false}, "notes_on_the_results": {"notes": ["The remaining notes are on the crystal's structure and ground state.", "Learned potentials relaxed some other structures of this formula and put them higher, and DFT didn't calculate them, so one may still be lower.", "The magnetic order is undecided, since the lowest states are too close to rank with confidence."]}, "run_times": {"this_property": ["Our DFT code, r²SCAN single point with Bader charges (20 atoms, 96 k-points, spin-polarised): 1.7 min on 16 vCPUs (Intel Xeon)."]}}